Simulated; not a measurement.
{"film": "amorphous In–Ga–Zn oxide (In:Ga:Zn = 4:1:1)", "defect": "one H in an oxygen vacancy", "series": "Single H atoms in oxygen vacancies in amorphous In–Ga–Zn oxide (In:Ga:Zn = 4:1:1), from site to site", "method": "Plane-wave PAW DFT in our DFT code, at the one k-point (¼, ¼, ¼) and at the film's own fixed lattice. r²SCAN found the structures, with the middle of a smooth cutoff at 330 eV in the searches and then at 540 eV. HSE06, DD-PBE0 and HISS are single points at those structures, at 510 eV. DD-PBE0 has 1/ε∞ = 0.257 of exact exchange, by the film's calculated ε∞, and HISS is a double range-separated hybrid. An even number of electrons was relaxed without spin, and then tested for a lower magnetic state in r²SCAN, but in the hybrids only at saddles with a narrow gap. \"HSE06, relaxed\" is no single point, but has each structure converged again in HSE06. At each charge DFT relaxed starting structures about the site, and for a full shell that stayed there a learned potential proposed more. The lowest form at the site was taken, which needn't be the lowest in the cell. Where hops were searched, it then settled, step by step, into any lower minimum that it reaches with its electrons kept, either over less than 0.2 eV or, if that minimum is no hop away, by a way no higher than its lowest hop. Values are for the settled form unless they say otherwise. Only forms with the H on metal were searched, and a hydroxyl beside trapped electrons may lie lower. Further electrons count as the defect's if a metal within 4.2 Å of the H has a good share of them, so their trap may be a new bond beside it. Some starts at −1 moved metals or an O by 1 to 3 Å to make room for one, and how fast such a form arises is unknown. The learned potential followed up only the first round of those starts, and only where that gave a new or lower form. A hop moves an O or H by over 1.5 Å to another site, or changes what an H is bonded to. It keeps any trapped electrons at every minimum and saddle on its way, and in r²SCAN has a barrier back of at least 0.15 eV. Its barrier is r²SCAN's highest saddle over the start, with no zero-point energy or correction for images. Where it has several, those within 0.1 eV of that one were tested too, and some lower ones, as where its prefactor is large. Its rate adds the waiting time over any of them that lengthens the wait by a quarter or more in some method. An untested one may still be the slowest. A rate is along that one way, and counts no time in any minimum but the start. A hop's end may fall further. A single hop may be undone, so these aren't the activation energies of diffusion. Climbing-image nudged elastic bands (NEBs) ran towards the likeliest neighbouring minima. A saddle was sought at each hump, and any that converged was relaxed down both sides, until saddles, or NEBs with no hump, joined the two ends, or a few rounds had run. The lowest hops found are given, with each sort of end in turn. Rates are from harmonic transition-state theory with quantum modes and no thermal expansion, times Skodje and Truhlar's tunnelling factor for a parabolic barrier. A prefactor is one saddle's rate divided by exp(−barrier/kT), so it includes the zero-point energy, which the barrier leaves out. Every method's rate has r²SCAN's prefactor, in which any other mode within 15 cm⁻¹ of zero counts as 15. The modes are the whole cell's, at the lower cutoff. Structures and charges are r²SCAN's. In, Ga and Zn count as bonded to O within 2.65, 2.35 and 2.5 Å, and to H within 2.45, 2.2 and 2.25. A bond to O is broken or made if it passes that by 0.15 Å on both sides. Coordinates are in Å from the O, the vacant site, the H or the middle of two H.", "film's_making": "The film is modelled by 7 cubic, periodic and stoichiometric cells of 174 atoms, with no surface and no hydrogen of their own. A learned potential cooled each from a melt, at 10 K/ps from 1,900 to 700 K, at no pressure. 1 more of this film's cells was dropped for beginning to crystallise. r²SCAN relaxed the cells to zero pressure, though a cube keeps a shear stress of about 1 GPa, and aged them: it put a vacancy (neutral, and +2) or a proton at each O, or a hydride beside each metal atom, relaxed, undid that and relaxed again, and kept any form that was over 0.04 eV lower with no O–O or metal–metal bond. A wider search can still find lower ones. A sputtered or ALD film isn't made so, and its structure may differ.", "known_errors": "At 34 sites r²SCAN's search was repeated with twice the effort and another seed. Of their 50 lowest barriers, 37 stayed within 0.05 eV. The rest moved by a median of 24%, and three several-fold, mostly as the defect began in another form. At the full cutoff and with opposite finite differences, 12 hops' r²SCAN prefactors moved by 0.08 of a decade (root mean square; 20%), but the harmonic approximation itself wasn't tested. Converged again in cells eight times as large, in r²SCAN at the lower cutoff, 61 barriers moved by 0.10 eV (root mean square; 12% of their mean), and most where the defect rearranges the film widely. Nine more had saddles whose filled level lay over r²SCAN's conduction edge or within 0.3 eV of it, and at least four of those ionised. Even with their electrons kept at the defect, the nine fell by 25% on average (17% in HSE06 at those structures), and two by over 75%. At the same structures, 31 r²SCAN barriers differed in VASP by 0.05 eV (root mean square; 6%). Against the RPA at the same structures, 36 barriers of defects with H were on average 12% lower in r²SCAN, and 7 to 8% in HSE06 and DD-PBE0, while HISS's scattered by 12%. For 24 of bare vacancies, the root mean square difference was 5% in HSE06 and DD-PBE0, 10% in r²SCAN and 14% in HISS.", "lab_check": "We found no measured barrier or rate that is known to be this defect's, so these values are unchecked. Models of films' anneals and transistors' drift that were built on like calculations have missed their tests against measurements.", "cell": {"atoms": "In48 Ga12 Zn12 O102", "side_Å": 13.05, "film's_density_g/cm³": 6.37}, "site": "cell 4, site 98 (In3Zn), an O that was chosen at random, apart from its cell's others", "charges": [{"charge": "+1", "start": {"vacant_O_site_in_the_perfect_film": {"its_metals_(and_how_many_O_each_has)": "Zn at 2.02 Å (4 O), In at 2.09 Å (5 O), In at 2.15 Å (6 O), In at 2.25 Å (6 O)", "Bader_charge_e": -1.29, "electron's_potential_energy_over_the_mean_at_O_eV": -0.07}, "hydrogen_is": "H on metal", "hydrogen": [{"nearest_O_Å": 2.725, "its_metals": "In at 1.87 Å (4 O), Zn at 2.18 Å (3 O), In at 2.30 Å (5 O)", "Bader_charge_e": -0.48}]}, "search": "36 relaxations at neighbouring places, 27 NEBs and 38 saddles", "ionising": "It can give electrons to the conduction band, as it becomes a hydroxyl. In r²SCAN the lowest such way found has its top 2.55 eV over the start. That is only an upper bound, and has no rate, since the band lies well over its true edge at this k-point.", "hops": [{"hop": "from H on metal to a hydroxyl", "saddles_on_the_way": 1, "H_moves_Å": [3.4], "film's_change": {"furthest_move": "O by 0.68 Å", "move_over_0.5_Å": "1 O"}, "saddle": {"its_unstable_mode_moves_most": "H", "hydrogen": [{"nearest_O_Å": 1.404, "next_O_Å": 2.6, "between_those_O_Å": 2.74, "nearest_O's_metals": "In at 2.09 Å (5 O), In at 2.15 Å (6 O), Zn at 2.48 Å (4 O)", "its_metals": "In at 2.00 Å (4 O), In at 2.17 Å (5 O)", "Bader_charge_e": -0.03}], "atoms_within_3.5_Å_of_the_moving_H_xyz": "H 0.00 0.00 0.00; O -0.68 -1.04 -0.66; In 1.06 1.68 0.21; In -2.13 0.05 0.39; Zn 1.78 -1.20 -0.83; O 1.37 -2.05 0.85; Zn 1.16 -0.94 2.37; O 2.69 0.49 -0.63; O 0.37 2.53 -1.55; O -2.53 1.33 -1.44; O -2.42 1.81 1.48; O -2.15 -0.83 2.61", "imaginary_wavenumber_cm⁻¹": 1285}, "end": {"hydrogen_is": "a hydroxyl", "hydrogen": [{"nearest_O_Å": 0.979, "next_O_Å": 2.25, "between_those_O_Å": 3.22, "nearest_O's_metals": "Zn at 2.10 Å (4 O), In at 2.18 Å (6 O), In at 2.48 Å (5 O)", "Bader_charge_e": 0.59}], "trapped_electrons": {"of_the_highest_filled_level": "In with 4 O has 18% (and gains 0.57 e), In with 5 O has 17% (and gains 0.52 e)", "closest_of_those_metals": "In–In at 3.08 Å, against 3.66 in the perfect film"}}, "end_over_the_start_eV": {"r²SCAN": -0.17, "HSE06": -0.19, "DD-PBE0": -0.17, "HISS": 0.05, "HSE06, relaxed": -0.2}, "barrier_eV": {"r²SCAN": 1.33, "HSE06": 1.35, "DD-PBE0": 1.37, "HISS": 1.55, "HSE06, relaxed": 1.35}, "barrier's_range_across_methods": {"eV": 0.23, "percent_of_their_mean": 16}, "zero-point_change_eV": -0.05, "rates": {"100 °C": {"prefactor_THz": 190.0, "log10_of_the_rate_per_second": {"r²SCAN": -3.6, "HSE06": -3.9, "DD-PBE0": -4.2, "HISS": -6.7, "HSE06, relaxed": -3.9}, "range_in_decades": 3.1, "H's_rate_over_D's": 3.7}, "250 °C": {"prefactor_THz": 69.0, "log10_of_the_rate_per_second": {"r²SCAN": 1.1, "HSE06": 0.8, "DD-PBE0": 0.6, "HISS": -1.1, "HSE06, relaxed": 0.9}, "range_in_decades": 2.2, "H's_rate_over_D's": 2.1}, "400 °C": {"prefactor_THz": 49.0, "log10_of_the_rate_per_second": {"r²SCAN": 3.8, "HSE06": 3.6, "DD-PBE0": 3.4, "HISS": 2.1, "HSE06, relaxed": 3.6}, "range_in_decades": 1.7, "H's_rate_over_D's": 1.7}}}, {"hop": "from H on metal to a hydroxyl", "saddles_on_the_way": 1, "H_moves_Å": [3.38], "film's_change": {"furthest_move": "In by 0.55 Å", "move_over_0.5_Å": "1 In"}, "saddle": {"its_unstable_mode_moves_most": "H", "hydrogen": [{"nearest_O_Å": 1.344, "next_O_Å": 2.65, "between_those_O_Å": 2.76, "nearest_O's_metals": "Ga at 1.94 Å (5 O), In at 2.13 Å (6 O), In at 2.23 Å (5 O)", "its_metals": "In at 2.05 Å (4 O), Zn at 2.13 Å (3 O), In at 2.30 Å (5 O)", "Bader_charge_e": 0.0}], "atoms_within_3.5_Å_of_the_moving_H_xyz": "H 0.00 0.00 0.00; O 0.26 0.59 1.18; In 0.45 0.62 -1.90; Zn 0.57 -2.04 0.15; In -1.57 1.62 0.43; Ga 2.18 0.56 0.94; O 2.08 1.49 -0.70; O 2.42 -1.17 0.21; O -0.39 2.72 -0.85; O -0.10 -2.16 1.91; In -0.53 0.00 3.07; O -3.00 0.69 -0.74; In -2.53 -1.05 -1.83; O -2.70 -1.92 0.44; O -2.53 0.57 2.12; O 1.98 -0.61 -2.78; O 0.76 -3.13 -1.36", "imaginary_wavenumber_cm⁻¹": 1333}, "end": {"hydrogen_is": "a hydroxyl", "hydrogen": [{"nearest_O_Å": 0.971, "next_O_Å": 2.12, "between_those_O_Å": 2.9, "nearest_O's_metals": "Zn at 2.00 Å (3 O), In at 2.27 Å (5 O), In at 2.28 Å (6 O)", "Bader_charge_e": 0.57}], "trapped_electrons": {"of_the_highest_filled_level": "In with 4 O has 20% (and gains 0.72 e), Zn with 3 O has 11% (and gains 0.23 e), In with 5 O has 6% (and gains 0.21 e)", "closest_of_those_metals": "In–Zn at 2.86 Å, against 3.40 in the perfect film"}}, "end_over_the_start_eV": {"r²SCAN": 0.03, "HSE06": -0.03, "DD-PBE0": -0.01, "HISS": 0.2, "HSE06, relaxed": -0.04}, "barrier_eV": {"r²SCAN": 1.33, "HSE06": 1.41, "DD-PBE0": 1.43, "HISS": 1.7, "HSE06, relaxed": 1.41}, "barrier's_range_across_methods": {"eV": 0.37, "percent_of_their_mean": 25}, "zero-point_change_eV": -0.05, "rates": {"100 °C": {"prefactor_THz": 160.0, "log10_of_the_rate_per_second": {"r²SCAN": -3.8, "HSE06": -4.8, "DD-PBE0": -5.2, "HISS": -8.8, "HSE06, relaxed": -4.8}, "range_in_decades": 5.0, "H's_rate_over_D's": 3.7}, "250 °C": {"prefactor_THz": 51.0, "log10_of_the_rate_per_second": {"r²SCAN": 0.9, "HSE06": 0.1, "DD-PBE0": -0.1, "HISS": -2.7, "HSE06, relaxed": 0.2}, "range_in_decades": 3.5, "H's_rate_over_D's": 2.0}, "400 °C": {"prefactor_THz": 36.0, "log10_of_the_rate_per_second": {"r²SCAN": 3.6, "HSE06": 3.0, "DD-PBE0": 2.8, "HISS": 0.8, "HSE06, relaxed": 3.0}, "range_in_decades": 2.7, "H's_rate_over_D's": 1.7}}}, {"hop": "H moves among the metals", "saddles_on_the_way": 1, "H_moves_Å": [3.77], "film's_change": {"furthest_move": "In by 0.49 Å", "bonds_broken": "1 In–O", "bonds_made": "1 In–O"}, "saddle": {"its_unstable_mode_moves_most": "H", "hydrogen": [{"nearest_O_Å": 2.213, "its_metals": "In at 1.89 Å (6 O), In at 1.90 Å (5 O)", "Bader_charge_e": -0.42}], "atoms_within_3.5_Å_of_the_moving_H_xyz": "H 0.00 0.00 0.00; In -1.73 -0.04 -0.75; In 0.52 -0.39 1.78; O 1.96 0.81 0.62; O -1.18 -1.60 1.06; O -0.48 1.36 -1.79; In 0.85 2.42 -0.52; O 1.75 -0.36 -2.25; O -1.16 -1.69 -2.13; In 2.96 -0.69 -0.63; In -0.67 -3.04 -0.37; O -2.76 1.30 0.71; O -0.26 1.12 2.94; O -0.51 3.31 0.75", "imaginary_wavenumber_cm⁻¹": 261}, "end": {"hydrogen_is": "H on metal", "hydrogen": [{"nearest_O_Å": 2.404, "its_metals": "In at 1.94 Å (6 O), In at 2.03 Å (5 O), In at 2.16 Å (5 O)", "Bader_charge_e": -0.48}]}, "end_over_the_start_eV": {"r²SCAN": 2.06, "HSE06": 2.08, "DD-PBE0": 2.1, "HISS": 2.23}, "barrier_eV": {"r²SCAN": 2.33, "HSE06": 2.4, "DD-PBE0": 2.41, "HISS": 2.59, "HSE06, relaxed": 2.39}, "barrier's_range_across_methods": {"eV": 0.26, "percent_of_their_mean": 11}, "zero-point_change_eV": -0.02, "rates": {"100 °C": {"prefactor_THz": 210.0, "log10_of_the_rate_per_second": {"r²SCAN": -17.1, "HSE06": -18.0, "DD-PBE0": -18.2, "HISS": -20.6, "HSE06, relaxed": -18.0}, "range_in_decades": 3.5, "H's_rate_over_D's": 1.0}, "250 °C": {"prefactor_THz": 240.0, "log10_of_the_rate_per_second": {"r²SCAN": -8.1, "HSE06": -8.7, "DD-PBE0": -8.8, "HISS": -10.5, "HSE06, relaxed": -8.7}, "range_in_decades": 2.5, "H's_rate_over_D's": 1.1}, "400 °C": {"prefactor_THz": 250.0, "log10_of_the_rate_per_second": {"r²SCAN": -3.0, "HSE06": -3.5, "DD-PBE0": -3.6, "HISS": -5.0, "HSE06, relaxed": -3.5}, "range_in_decades": 1.9, "H's_rate_over_D's": 1.2}}, "notes": ["At the end, relaxing in HSE06 led to another structure, with a move of 0.6 Å, so that has no value."]}]}], "note_on_the_runs": "A run of rough relaxations has up to four, with the time of all and the steps of the longest.", "run_times": ["rough r²SCAN relaxations of a search, in our DFT code, 9 runs (174 atoms): 300 to 579 s each on 8 vCPUs (AMD EPYC).", "rough r²SCAN bands, with their saddles and descents, in our DFT code, 27 runs (174 atoms): 203 to 2,732 s each on 8 vCPUs (AMD EPYC).", "r²SCAN saddle search and single point, in our DFT code, 4 runs (174 atoms): 338 to 741 s each on 8 vCPUs (AMD EPYC, Intel Xeon).", "single points in HSE06, DD-PBE0, HISS, with the search for lower states, in our DFT code, 6 runs (174 atoms): 39 to 68 s each on one H200.", "HSE06 saddle search and single point, in our DFT code, 3 runs (174 atoms): 33 to 35 s each on one H200.", "r²SCAN relaxation and single point, in our DFT code, 3 runs (174 atoms): 259 to 360 s each on 8 vCPUs (AMD EPYC).", "HSE06 relaxation and single point, in our DFT code, 3 runs (174 atoms): 26 to 37 s each on one H200.", "the whole cell's rough r²SCAN force constants, by finite differences, in our DFT code, 4 runs (174 atoms): 199 to 230 s each on one H200."]}